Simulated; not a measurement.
{"formula": "LaAlSn", "space_group": "P-6m2", "property": "Bader charges", "method": {"name": "r²SCAN, with Bader's analysis of the density", "program": "our DFT code", "known_error": "In our tests on over 100 crystals, our DFT code's and VASP's mean charges of an element differed by 0.01 e in the median, and by about 0.3 e at most, in perchlorates, where our DFT code's match a calculation with all the electrons."}, "notes": ["A Bader charge is not an oxidation state: in a salt it's usually smaller, and in an alloy it also counts how the atoms share the space.", "Our own script averages the atoms' charges, and gives any maximum of the density on a bond between two like atoms of a non-metal or metalloid to those atoms.", "Electrons between the atoms, as in an electride, count as an atom's unless the density has a maximum there.", "The values leave out spin–orbit coupling."], "structure": {"cell": {"a": 4.583, "c": 4.422}, "sites": [["La", "1a", 0, 0, 0], ["Al", "1d", "1/3", "2/3", 0.5], ["Sn", "1f", "2/3", "1/3", 0.5]], "relaxed_in": "r²SCAN", "starting_structure": "a guess, made by putting other elements into a known structure and scaling its cell"}, "values": {"mean_charges_e": {"La": 1.34, "Al": 0.65, "Sn": -1.99}, "mean_basin_volumes_Å3": {"La": 25.2, "Al": 17.6, "Sn": 37.6}}, "ground_state": {"method": "r²SCAN", "program": "our DFT code", "energy_above_hull_meV_per_atom": 11, "magnetic_order": "none"}, "notes_on_the_results": {"notes": ["The remaining notes are on the crystal's structure and ground state.", "The crystal lies 11 meV per atom above another structure of this formula, one built by analogy with a form of LaAlGe, in space group I4_1md."]}, "run_times": {"this_property": ["Our DFT code, r²SCAN single point with Bader charges (3 atoms, 15×15×15 k-mesh): 14 s on 4 vCPUs (AMD EPYC)."]}}